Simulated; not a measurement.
{"series": "Adsorption of the methylaluminium chlorides on bare hexagonal La₂O₃(0001), beyond DFT", "what_changes": "the number of Cl", "about": "These values are gathered from the members' own records, and the series may have further members that aren't given here. A pair of members is compared in the methods that have both. The methods disagree on it if two put it in opposite orders, each by more than any stated margin, and it's otherwise too close to tell if one is within that margin. Signs are counted likewise. A percentage is null where the mean size is within the margin. Agreement between methods doesn't show that they're right.", "quantities": [{"quantity": "adsorption energy, in eV", "methods_and_checks": ["Plane-wave PAW DFT, with one adsorbate in a periodic slab's cell. A learned potential proposed the poses, r²SCAN+rVV10 relaxed the best, and the other functionals took its lowest structure, which they relaxed again on metals and left as it was elsewhere, so another form may be lower in them. Each value is for the lowest structure found in which the adsorbate stays whole, counted from the clean slab and the free adsorbate, and is negative for binding. A member that reacted in every start, or in effect in its lowest structure, is missing. Reactions weren't searched for and no barrier was calculated, so a member with no remark on a lower product may be only metastable too. Members can also differ in their cell, as each one's coverage shows, and unlike surfaces in their slab's thickness and in how fully they're ended. The methods beyond DFT are single points on r²SCAN+rVV10's structures. The RPA takes the whole slab and PBEsol's orbitals, and rSE adds renormalised single excitations. A CCSD(T)-corrected value is RPA+rSE's on the slab, or failing that r²SCAN+rVV10's, plus CCSD(T)'s difference from it on a capped cluster."], "members": [{"member": "AlMe3", "note": "0.8 per nm²; Al bonded to the surface's O at 1.81 Å; counted from the monomer, though its vapour can be largely dimers; in r²SCAN+rVV10 its class is unchecked against measurements; in RPA+rSE its class is unchecked against measurements", "RPA+rSE": -2.36, "RPA": -2.28, "r²SCAN+rVV10": -2.55, "rev-vdW-DF2": -2.15, "RPBE-D3": -1.95, "HSE06-D3": -2.81, "ωB97M-V": -2.56}, {"member": "AlMe2Cl", "note": "0.8 per nm²; Al bonded to the surface's O at 1.79 Å; counted from the monomer, though its vapour can be largely dimers; in r²SCAN+rVV10 its class is unchecked against measurements; in RPA+rSE its class is unchecked against measurements", "RPA+rSE": -2.66, "RPA": -2.63, "r²SCAN+rVV10": -2.87, "rev-vdW-DF2": -2.46, "RPBE-D3": -2.26, "HSE06-D3": -3.17, "ωB97M-V": -2.9}, {"member": "AlCl3", "note": "0.8 per nm²; Al bonded to the surface's O at 1.74 Å; counted from the monomer, though its vapour can be largely dimers; in r²SCAN+rVV10 its class is unchecked against measurements; in RPA+rSE its class is unchecked against measurements", "RPA+rSE": -3.34, "RPA": -3.38, "r²SCAN+rVV10": -3.59, "rev-vdW-DF2": -3.17, "RPBE-D3": -2.92, "HSE06-D3": -3.94, "ωB97M-V": -3.63}], "agreement": {"margin": 0.05, "all methods": {"on_each_member's_sign": {"agree": 3, "disagree": 0}, "on_each_pair's_order": {"agree": 3, "disagree": 0}}, "RPA against RPA+rSE": {"on_each_member's_sign": {"agree": 3, "disagree": 0}, "on_each_pair's_order": {"agree": 3, "disagree": 0}, "mean_difference": 0.0233, "mean_absolute_difference_as_percent_of_the_mean_size": 1.8, "mean_absolute_difference_in_changes_between_members_as_percent_of_their_mean_size": 12.2}, "r²SCAN+rVV10 against RPA+rSE": {"on_each_member's_sign": {"agree": 3, "disagree": 0}, "on_each_pair's_order": {"agree": 3, "disagree": 0}, "mean_difference": -0.217, "mean_absolute_difference_as_percent_of_the_mean_size": 7.8, "mean_absolute_difference_in_changes_between_members_as_percent_of_their_mean_size": 6.1}, "rev-vdW-DF2 against RPA+rSE": {"on_each_member's_sign": {"agree": 3, "disagree": 0}, "on_each_pair's_order": {"agree": 3, "disagree": 0}, "mean_difference": 0.193, "mean_absolute_difference_as_percent_of_the_mean_size": 6.9, "mean_absolute_difference_in_changes_between_members_as_percent_of_their_mean_size": 4.1}, "RPBE-D3 against RPA+rSE": {"on_each_member's_sign": {"agree": 3, "disagree": 0}, "on_each_pair's_order": {"agree": 3, "disagree": 0}, "mean_difference": 0.41, "mean_absolute_difference_as_percent_of_the_mean_size": 14.7, "mean_absolute_difference_in_changes_between_members_as_percent_of_their_mean_size": 2.0}, "HSE06-D3 against RPA+rSE": {"on_each_member's_sign": {"agree": 3, "disagree": 0}, "on_each_pair's_order": {"agree": 3, "disagree": 0}, "mean_difference": -0.52, "mean_absolute_difference_as_percent_of_the_mean_size": 18.7, "mean_absolute_difference_in_changes_between_members_as_percent_of_their_mean_size": 15.3}, "ωB97M-V against RPA+rSE": {"on_each_member's_sign": {"agree": 3, "disagree": 0}, "on_each_pair's_order": {"agree": 3, "disagree": 0}, "mean_difference": -0.243, "mean_absolute_difference_as_percent_of_the_mean_size": 8.7, "mean_absolute_difference_in_changes_between_members_as_percent_of_their_mean_size": 9.2}}}]}